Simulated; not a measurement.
{"formula": "BaCa6V4O17", "space_group": "R-3m", "property": "phonon spectrum", "method": {"name": "harmonic phonons by finite displacements in r²SCAN", "program": "Our DFT code for the forces and phonopy 4.13 for the interpolation, with our own scripts for the force constants and sums", "known_error": "In our tests of r²SCAN, 11 of 136 crystals with a measured structure had an imaginary mode, and in 7 crystals whose lowest mode was at 20i to 73i cm⁻¹, VASP's lay within 9 cm⁻¹ of it."}, "notes": ["The force constants are from frozen waves at 4 distinct wavevectors, on a superlattice that is at least 14 Å across.", "The LO–TO splitting is from Born charges and ε∞ found by perturbation theory in our DFT code with r²SCAN.", "The optical frequencies at Γ are without the shift of the longitudinal modes.", "The zone's boundary is listed only where a wave doubles the cell.", "The dispersion's lines are in the reciprocal axes of the conventional cell, and run from Γ up to the wave that doubles the primitive cell. A point with * is interpolated, which is least sure for the lowest branches, and can make a real mode imaginary. At ζ = 0 the longitudinal modes have their shift for that direction.", "A negative frequency is an imaginary one.", "Wavevectors q are in the reciprocal axes of the conventional cell.", "The remaining notes are on the crystal's structure and ground state.", "In our tests on thirteen oxides of pentavalent V, the gap in r²SCAN was from 13% narrower than the measured one to 30% wider, and more often wider."], "caution": "Some of these results are doubtful; see the notes after them.", "structure": {"cell": {"a": 7.245, "c": 26.159}, "sites": [["Ba", "3a", 0, 0, 0], ["Ca", "18h", 0.1528, 0.8472, 0.4373], ["V", "6c", 0, 0, 0.1353], ["V", "6c", 0, 0, 0.3173], ["O", "3b", 0, 0, 0.5], ["O", "6c", 0, 0, 0.2009], ["O", "6c", 0, 0, 0.3842], ["O", "18h", 0.1256, 0.8744, 0.7074], ["O", "18h", 0.1287, 0.8713, 0.1159]], "relaxed_in": "r²SCAN", "starting_structure": "a guess, made by putting other elements into another crystal's structure, and relaxing or resizing it with learned potentials"}, "values": {"has_imaginary_modes": true, "most_imaginary_frequency_cm-1": -69, "most_imaginary_at": "q = (0, 1/2, 1)", "highest_frequency_cm-1": 947, "optical_frequencies_at_gamma_cm-1": [45, 45, 58, 66, 66, 69, 84, 84, 90, 90, 114, 120, 122, 123, 123, 138, 144, 144, 148, 148, 152, 152, 162, 183, 190, 203, 203, 216, 216, 225, 240, 240, 241, 241, 258, 286, 286, 289, 289, 290, 299, 299, 304, 304, 307, 345, 345, 355, 355, 368, 368, 371, 371, 375, 383, 396, 396, 397, 400, 400, 420, 420, 433, 441, 441, 775, 783, 828, 828, 828, 828, 837, 856, 864, 875, 879, 879, 884, 884, 905, 919], "highest_longitudinal_frequency_at_gamma_cm-1": 947, "frequencies_at_zone_boundary_cm-1": {"q = (0, 1/2, 1)": [-69, 54, 62, 62, 63, 75, 76, 80, 81, 86, 86, 95, 114, 115, 123, 125, 125, 132, 152, 159, 160, 164, 173, 179, 189, 190, 190, 191, 204, 208, 218, 222, 223, 226, 232, 237, 241, 245, 252, 258, 273, 280, 297, 297, 301, 307, 319, 320, 350, 352, 355, 355, 364, 365, 379, 380, 385, 385, 398, 400, 401, 401, 407, 411, 412, 426, 428, 452, 780, 783, 819, 820, 833, 840, 844, 859, 861, 877, 890, 892, 897, 905, 913, 942], "q = (1/2, 0, 1/2)": [-37, 57, 57, 63, 67, 70, 80, 80, 86, 90, 106, 106, 106, 119, 126, 126, 132, 134, 134, 141, 147, 152, 154, 181, 187, 192, 197, 202, 203, 206, 207, 215, 220, 226, 234, 234, 239, 248, 256, 267, 275, 286, 296, 299, 300, 316, 318, 324, 350, 351, 355, 362, 363, 372, 379, 380, 381, 388, 389, 392, 396, 399, 404, 409, 413, 424, 428, 462, 777, 777, 819, 820, 833, 839, 858, 859, 860, 879, 885, 889, 899, 905, 914, 942], "q = (0, 0, 3/2)": [25, 25, 54, 54, 65, 65, 70, 70, 73, 74, 89, 94, 96, 96, 105, 116, 116, 141, 144, 144, 146, 149, 149, 153, 153, 155, 169, 196, 196, 215, 215, 215, 247, 247, 249, 249, 255, 278, 284, 284, 290, 290, 298, 298, 304, 305, 307, 320, 344, 344, 357, 357, 365, 365, 374, 374, 375, 381, 394, 394, 399, 402, 402, 415, 415, 444, 445, 445, 783, 826, 827, 827, 829, 829, 847, 863, 880, 880, 880, 883, 883, 887, 905, 927]}, "dispersion_cm-1": {"(ζ, 0, 0)": {"ζ = 0": [0, 0, 0, 45, 54, 58, 66, 66, 69, 84, 84, 90, 90, 114, 120, 122, 123, 129, 138, 144, 148, 148, 153, 153, 162, 175, 183, 191, 203, 203, 216, 216, 225, 240, 240, 241, 246, 258, 286, 289, 289, 290, 294, 299, 304, 305, 307, 332, 345, 345, 355, 358, 368, 370, 371, 371, 375, 383, 396, 396, 397, 400, 401, 420, 433, 441, 441, 449, 775, 783, 828, 828, 828, 837, 856, 857, 864, 875, 879, 879, 884, 905, 919, 947], "ζ = 3/4*": [-26, 28, 54, 60, 61, 67, 69, 74, 80, 92, 93, 96, 109, 109, 112, 117, 132, 140, 144, 146, 149, 152, 153, 162, 170, 171, 184, 189, 194, 197, 216, 225, 236, 239, 241, 249, 250, 261, 269, 274, 279, 282, 298, 299, 300, 313, 315, 319, 347, 350, 358, 361, 365, 366, 371, 376, 377, 384, 392, 395, 398, 401, 405, 410, 424, 432, 438, 449, 780, 795, 822, 826, 832, 840, 845, 861, 862, 879, 881, 887, 889, 904, 919, 933], "ζ = 3/2": [-69, 54, 62, 62, 63, 75, 76, 80, 81, 86, 86, 95, 114, 115, 123, 125, 125, 132, 152, 159, 160, 164, 173, 179, 189, 190, 190, 191, 204, 208, 218, 222, 223, 226, 232, 237, 241, 245, 252, 258, 273, 280, 297, 297, 301, 307, 319, 320, 350, 352, 355, 355, 364, 365, 379, 380, 385, 385, 398, 400, 401, 401, 407, 411, 412, 426, 428, 452, 780, 783, 819, 820, 833, 840, 844, 859, 861, 877, 890, 892, 897, 905, 913, 942]}, "(ζ, ζ, 0)": {"ζ = 0": [0, 0, 0, 45, 54, 58, 66, 66, 69, 84, 84, 90, 90, 114, 120, 122, 123, 129, 138, 144, 148, 148, 153, 153, 162, 175, 183, 191, 203, 203, 216, 216, 225, 240, 240, 241, 246, 258, 286, 289, 289, 290, 294, 299, 304, 305, 307, 332, 345, 345, 355, 358, 368, 370, 371, 371, 375, 383, 396, 396, 397, 400, 401, 420, 433, 441, 441, 449, 775, 783, 828, 828, 828, 837, 856, 857, 864, 875, 879, 879, 884, 905, 919, 947], "ζ = 1/3*": [-36, 42, 59, 60, 60, 72, 78, 87, 89, 99, 104, 106, 108, 113, 119, 133, 138, 142, 145, 146, 157, 159, 163, 165, 174, 188, 195, 196, 202, 215, 216, 221, 226, 234, 236, 237, 238, 243, 254, 265, 273, 276, 281, 282, 300, 315, 320, 329, 350, 356, 359, 359, 367, 374, 376, 378, 381, 388, 389, 395, 399, 402, 405, 408, 420, 424, 437, 439, 778, 778, 816, 826, 826, 841, 850, 860, 860, 886, 886, 892, 903, 907, 907, 941], "ζ = 1/2": [-69, 54, 62, 62, 63, 75, 76, 80, 81, 86, 86, 95, 114, 115, 123, 125, 125, 132, 152, 159, 160, 164, 173, 179, 189, 190, 190, 191, 204, 208, 218, 222, 223, 226, 232, 237, 241, 245, 252, 258, 273, 280, 297, 297, 301, 307, 319, 320, 350, 352, 355, 355, 364, 365, 379, 380, 385, 385, 398, 400, 401, 401, 407, 411, 412, 426, 428, 452, 780, 783, 819, 820, 833, 840, 844, 859, 861, 877, 890, 892, 897, 905, 913, 942]}, "(0, 0, ζ)": {"ζ = 0": [0, 0, 0, 45, 45, 58, 66, 66, 82, 84, 84, 90, 90, 114, 120, 122, 123, 123, 144, 144, 148, 148, 153, 153, 162, 169, 183, 203, 203, 216, 216, 225, 240, 240, 241, 241, 247, 262, 286, 286, 289, 289, 290, 299, 299, 304, 305, 331, 345, 345, 355, 355, 368, 368, 371, 371, 381, 383, 396, 396, 400, 400, 407, 420, 420, 433, 441, 441, 783, 828, 828, 828, 828, 837, 837, 864, 875, 879, 879, 884, 884, 890, 905, 927], "ζ = 3/4*": [28, 28, 36, 36, 53, 64, 69, 69, 77, 77, 80, 94, 94, 102, 113, 119, 119, 137, 144, 144, 150, 150, 154, 154, 154, 159, 180, 193, 193, 219, 224, 224, 237, 237, 248, 248, 250, 273, 285, 285, 290, 290, 297, 299, 299, 304, 305, 326, 345, 345, 356, 356, 366, 366, 373, 373, 377, 387, 395, 395, 399, 401, 401, 417, 417, 439, 443, 443, 783, 828, 828, 829, 829, 830, 844, 864, 877, 880, 880, 883, 883, 889, 905, 927], "ζ = 3/2": [25, 25, 54, 54, 65, 65, 70, 70, 73, 74, 89, 94, 96, 96, 105, 116, 116, 141, 144, 144, 146, 149, 149, 153, 153, 155, 169, 196, 196, 215, 215, 215, 247, 247, 249, 249, 255, 278, 284, 284, 290, 290, 298, 298, 304, 305, 307, 320, 344, 344, 357, 357, 365, 365, 374, 374, 375, 381, 394, 394, 399, 402, 402, 415, 415, 444, 445, 445, 783, 826, 827, 827, 829, 829, 847, 863, 880, 880, 880, 883, 883, 887, 905, 927]}}, "density_of_states": {"bin_width_cm-1": 50, "percent_of_modes": [1, 11, 10, 10, 10, 9, 5, 14, 8, 1, 0, 0, 0, 0, 0, 2, 6, 8, 4], "percent_imaginary": 1.1}, "mean_frequency_cm-1": null, "zero_point_energy_meV_per_atom": null, "vibrational_entropy_J_per_K_mol_atoms": null, "isochoric_heat_capacity_J_per_K_mol_atoms": null}, "ground_state": {"method": "r²SCAN", "program": "our DFT code", "energy_above_hull_meV_per_atom": 0, "magnetic_order": "none"}, "notes_on_the_results": {"notes": ["There are imaginary modes at 2 of the 4 wavevectors that were calculated. The lowest calculated mode is 69i cm⁻¹ at q = (0, 1/2, 1). It has 83% of its kinetic energy on O and 14% on Ca. O moves furthest. So the crystal would distort at 0 K, unless zero-point motion prevents it. Heat can make such a structure stable, which harmonic phonons can't show.", "The sums over the modes don't count as values, since they need every mode to be real. With every imaginary mode, which is 1.1% of all, taken as a real one of the same size, the sums over the zone give a mean frequency of 357 cm⁻¹, a zero-point energy of 66.4 meV per atom, and at 298 K an entropy of 22.6 and a heat capacity of 19.1 J/(K·mol of atoms). The lowest gap in the spectrum runs from 334 to 344 cm⁻¹."]}, "run_times": {"this_property": ["Our DFT code, r²SCAN single point (28 atoms, 4×4×4 k-mesh): 31 s on 4 vCPUs (AMD EPYC).", "Our DFT code, r²SCAN single point, 87 runs: from 22 s (28 atoms, 4×4×4 k-mesh) to 68 s (56 atoms, 32 k-points) on 16 vCPUs (AMD EPYC), summing to 58 min.", "Our DFT code, r²SCAN DFPT permittivity and Born charges with their ground state (28 atoms, 49 k-points, further k-points of its own for the field's response): 19 s on 16 vCPUs (AMD EPYC).", "phonopy, phonon spectrum and thermal properties from given force constants (28 atoms): 12 s on 4 vCPUs (AMD EPYC).", "phonopy, phonon density of states from given force constants (28 atoms): 5 s on 4 vCPUs (AMD EPYC).", "phonopy, phonon dispersion from given force constants (28 atoms): 4 s on 4 vCPUs (AMD EPYC).", "Together these used 16 vCPU-hours."]}}